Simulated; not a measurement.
{"property": "nucleation of a metal on a surface: a small cluster, flat against heaped", "metal": "Sb", "atoms": 6, "substrate": "bare β-Si₃N₄(0001)", "series": ["Sb clusters on bare β-Si₃N₄(0001), by the number of atoms", "Clusters of 6 atoms on bare β-Si₃N₄(0001), by the metal", "Clusters of 6 Sb atoms, by the substrate"], "slab": "The slab was cut from the bulk crystal, with five atomic planes. Its lowest layers are held at the bulk's places, and their cut bonds are capped with H. Its top was annealed with the learned potential PET-MAD-S 1.6, and r²SCAN+rVV10 then chose among several forms. Its cell has 123 atoms. This is the cleaved face, whose threefold Si and twofold N atoms have states in the gap. The crystal's own narrow channels run straight through the slab, to its held back. So a structure in which the slab's atoms have moved far can count some of that gain as binding.", "method": "Plane-wave PAW DFT, with a dipole correction, a 2×2 k-mesh and 0.03 eV of Gaussian smearing, from which the energies are extrapolated to none. r²SCAN+rVV10 (cutoff 510 eV) chose the structures. PBEsol (510 eV) and rev-vdW-DF2 (510 eV) relaxed those again wherever they give a value, with no wider search. All are on r²SCAN+rVV10's lattice. HSE06+D3(BJ) (510 eV) gives single points on r²SCAN+rVV10's structures. In the DFT code each final energy had a search for lower electronic states with collinear spins, which doesn't try every magnetic order. There is no spin–orbit, zero-point or thermal term, and no vibrations were calculated. The free atom is in each method's lowest state, which needn't be the real atom's.", "search": "The learned potentials PET-MAD-S v1.6.0 and PET-OMat-S v1.0.0 (with D3) and a third one relaxed 570 random, grown and altered starts, and any that split or came within 4.3 Å of its periodic image was dropped. r²SCAN+rVV10 at 450 eV on a 1×1 k-mesh shifted off Γ began to relax 21 of their low structures, and went on with 5, of which 2 had the full settings. A potential also chose some of the relaxations' steps, but every structure here ends on DFT's own forces (at most 0.06 eV/Å, or 0.08 in the other relaxed methods).", "definitions": "A cluster is heaped if an atom sits on top of others, or stands over 1.2 Å above one and clearly further from the slab, so an upright one counts. Any other is called flat, and can be tilted, puckered or even three-dimensional. Either may be a saddle. One under which a bond of the slab has parted counts apart, as reacted. Reactions, alloying and defects weren't searched for. But for their difference, the energies are of the lower of flat and heaped, and a positive binding is a gain.", "known_errors": "This method missed our own marks against measurements. In r²SCAN+rVV10, dimers' binding on metals had a median error of 47% (0.09 eV; always guessing the measured median gives 34%), too strong in 6 of 14, with the right sign in 10 of 11 changes over 0.1 eV. Lone atoms' binding, nearly all on metals, had a median error of 26% (0.53 eV; always guessing the measured median gives 15%), too strong in 21 of 26, with the right sign in 48 of 62 changes over 0.1 eV. Whether the flat cluster of six is the lower gave the observed wetting in 50 of 59 pairs, and wrongly said 'wets' in 9 and 'does not wet' in 0, while guessing that metals alone are wetted gets 50. No nitride, silica or passivated face was among these. A search of twice the effort from another seed, on 25 random pairs of this sort, ended over 0.1 eV lower for 8 of 129 structures and as much higher for 1 (by at most 1.2 eV, or 11% of that one's binding against free atoms). It found 6 forms that the first hadn't, and missed 3. With a denser mesh (and a metal one layer thicker) or a wider sheet, the binding per atom of 12 clusters of four against free atoms moved by at most 0.09 eV (2%). Heaped less flat moved by at most 0.11 eV (10% of its mean size), but for one case whose new search missed the lowest heap, by 2.0 eV.", "doubts": ["Some of these results are doubtful; see the notes after them."], "note": "Its flat form's atoms differ in height by 0.8 Å, so that form isn't a level layer.", "energies_eV": {"heaped less flat, for the whole cluster (positive if flat is lower)": {"r²SCAN+rVV10": 0.21, "PBEsol": 0.28, "rev-vdW-DF2": 0.41, "HSE06+D3(BJ)": 0.13}, "binding per atom, against lone adatoms": {"r²SCAN+rVV10": 0.56, "PBEsol": 0.58, "rev-vdW-DF2": 0.62, "HSE06+D3(BJ)": 0.63}, "binding of the last atom, against a lone adatom": {"r²SCAN+rVV10": 0.33, "PBEsol": 0.38, "rev-vdW-DF2": 0.5}, "binding per atom, against free atoms": {"r²SCAN+rVV10": 3.63, "PBEsol": 3.89, "rev-vdW-DF2": 3.75, "HSE06+D3(BJ)": 3.88}, "binding against two clusters, of 4 and 2 atoms": {"r²SCAN+rVV10": -1.6, "PBEsol": -1.47, "rev-vdW-DF2": -1.41, "HSE06+D3(BJ)": -1.66}}, "agreement_on_the_sign": {"heaped less flat, for the whole cluster (positive if flat is lower)": "all 4 methods agree", "binding per atom, against lone adatoms": "all 4 methods agree"}, "structures_in_r²SCAN+rVV10": {"surface_cell_ang": [[13.16, 0.0], [-6.58, 11.4]], "flat": {"shape": "three-dimensional", "raised_atoms": 0, "distances_between_neighbours_ang": [2.95, 2.97, 3.19, 3.23, 3.51], "each_atom's_nearest_in_the_slab_ang": ["Si 2.66", "N 2.05", "N 2.12", "N 2.12", "N 2.07", "N 2.11"], "heights_over_the_clean_slab's_highest_atom_but_H_ang": [2.12, 1.29, 1.33, 1.48, 1.41, 1.38], "largest_move_of_a_slab_atom_but_H_ang": 0.41, "bader_charge_e": 2.59, "atoms'_Hirshfeld_moments_muB": [0.0, 0.0, 0.0, 0.0, 0.0, 0.0], "moment_of_the_cell_muB": 0.0, "highest_filled_and_lowest_empty_level_on_the_mesh_from_the_vacuum_eV": [-4.83, -4.19], "binding_within_the_cluster_lifted_off_and_frozen_eV": 6.82, "binding_of_that_frozen_cluster_to_the_slab_eV": 14.96, "distance_to_its_periodic_image_ang": 5.1, "atoms_from_its_middle_ang": ["Sb -0.20 -0.39 0.62", "Sb -2.61 1.09 -0.21", "Sb 2.54 -2.44 -0.17", "Sb -1.84 -2.79 -0.02", "Sb -2.13 4.28 -0.09", "Sb 4.26 0.25 -0.12"], "nearest_slab_atoms_ang": ["N -1.44 1.21 -1.89", "N -3.08 5.13 -1.72", "N 3.43 1.25 -1.79", "N -3.03 -2.35 -1.73", "N 1.16 -2.28 -1.78", "Si -0.02 -3.53 -1.72", "Si 0.21 0.90 -1.68", "Si -0.05 4.05 -1.75", "Si 2.75 -4.68 -1.70", "Si 6.50 0.31 -1.70", "Si -3.87 -0.84 -1.76", "Si -2.40 1.29 -3.27", "Si 3.93 0.39 -3.23", "N 5.23 -2.63 -1.78", "Si -2.70 4.24 -3.19", "N 1.00 -4.97 -1.51", "Si -2.68 -3.34 -3.14", "N 3.25 -1.18 -3.18", "Si 1.54 -1.39 -3.19", "N -1.00 3.96 -3.23", "N -3.45 -0.09 -3.26", "N -0.94 -3.54 -3.19", "N 5.63 0.20 -3.22"]}, "heaped": {"shape": "three-dimensional", "raised_atoms": 1, "distances_between_neighbours_ang": [2.73, 2.74, 2.99, 3.01, 3.51, 3.57], "each_atom's_nearest_in_the_slab_ang": ["N 2.15", "N 2.07", "N 2.20", "N 2.12", "N 2.12", "N 3.82"], "heights_over_the_clean_slab's_highest_atom_but_H_ang": [1.51, 1.34, 1.56, 1.45, 1.45, 3.11], "largest_move_of_a_slab_atom_but_H_ang": 0.4, "bader_charge_e": 2.08, "atoms'_Hirshfeld_moments_muB": [0.0, 0.0, 0.0, 0.0, 0.0, 0.0], "moment_of_the_cell_muB": 0.0, "highest_filled_and_lowest_empty_level_on_the_mesh_from_the_vacuum_eV": [-4.89, -3.63], "binding_within_the_cluster_lifted_off_and_frozen_eV": 7.96, "binding_of_that_frozen_cluster_to_the_slab_eV": 13.61, "distance_to_its_periodic_image_ang": 4.7, "atoms_from_its_middle_ang": ["Sb -4.69 0.53 -0.23", "Sb -2.32 2.38 -0.40", "Sb 1.18 0.15 -0.18", "Sb 1.88 -3.35 -0.29", "Sb 4.26 -1.54 -0.29", "Sb -0.31 1.83 1.38"], "nearest_slab_atoms_ang": ["N -1.89 1.20 -2.04", "N 0.69 -2.85 -1.97", "N 4.72 -2.66 -2.03", "N -5.90 0.91 -1.96", "N 2.24 0.85 -1.98", "Si 3.67 -4.03 -2.01", "Si -2.90 -0.18 -1.98", "Si -2.71 4.40 -2.01", "Si -0.09 -1.32 -1.95", "Si 3.90 0.49 -1.93", "Si -1.38 2.05 -3.45", "Si 1.03 -3.78 -3.41", "Si 5.21 -1.80 -3.42", "N -2.09 3.62 -3.45", "Si 1.33 0.87 -3.42", "Si -5.52 -0.01 -3.42", "N 2.74 -4.03 -3.48", "N -4.33 4.60 -1.97", "Si -6.83 2.26 -2.21"]}}, "states_in_HSE06+D3(BJ)": {"flat": {"moment_of_the_cell_muB": 0.0, "highest_filled_and_lowest_empty_level_on_the_mesh_from_the_vacuum_eV": [-5.0, -4.0]}, "heaped": {"moment_of_the_cell_muB": 0.0, "highest_filled_and_lowest_empty_level_on_the_mesh_from_the_vacuum_eV": [-5.04, -3.42]}, "clean slab": {"band_edges_from_the_vacuum_on_a_3x3_mesh_through_Gamma_eV": [-6.75, -3.02]}, "D3's_part_of_heaped_less_flat_which_can_jump_with_coordination_eV": 0.19}, "lone_adatom": {"binding_against_the_free_atom_eV": {"r²SCAN+rVV10": 3.07, "PBEsol": 3.31, "rev-vdW-DF2": 3.13, "HSE06+D3(BJ)": 3.24}, "in_r²SCAN+rVV10": {"each_atom's_nearest_in_the_slab_ang": ["N 2.10, N 2.37"], "heights_over_the_clean_slab's_highest_atom_but_H_ang": [1.03], "largest_move_of_a_slab_atom_but_H_ang": 0.41, "bader_charge_e": 0.9, "atoms'_Hirshfeld_moments_muB": [0.0], "moment_of_the_cell_muB": 1.0, "highest_filled_and_lowest_empty_level_on_the_mesh_from_the_vacuum_eV": [-5.34, -3.35]}}, "free_atom's_unpaired_electrons": {"r²SCAN+rVV10": 3.0, "PBEsol": 3.0, "rev-vdW-DF2": 3.0, "HSE06+D3(BJ)": 3.0}, "clean_slab_in_r²SCAN+rVV10": {"band_edges_from_the_vacuum_on_a_3x3_mesh_through_Gamma_eV": [-6.19, -3.34]}, "other_runs": "Those of the lone adatom, the clean slab and the other references are in this pair's record of two atoms, and each smaller cluster's in its own.", "notes_on_the_results": {"doubts": ["With 3 Sb, a flat structure that was about 1.8 eV lower on the rough settings didn't keep that form as it was relaxed further. So the flat one that is left lies high, and the energies that would rest on it are left out.", "With 6 Sb a learned potential gave a lower structure that came too near its periodic image, such as an endless chain, so a larger cell may hold a lower and longer shape."]}, "run_times": ["relaxations with a learned potential, and not DFT, 5 runs (129 atoms): 1 to 33 s each on one shared H100.", "search for a cluster's structures on the learned potential PET-MAD-S v1.6.0 (129 atoms): 1,399 s on 8 vCPUs (AMD EPYC).", "search for a cluster's structures on the learned potential PET-OMat-S v1.0.0 (129 atoms): 969 s on 8 vCPUs (AMD EPYC).", "r²SCAN+rVV10 points of a first look at a cluster, in the DFT code, 6 runs (129 atoms): 11 to 21 s each on one H100.", "r²SCAN+rVV10 points of a first look at a cluster (first steps chosen on PET-MAD-S v1.6.0, corrected to them), in the DFT code, 6 runs (129 atoms): 20 to 34 s each on one H100.", "r²SCAN+rVV10 points of a first look at a cluster (first steps chosen on PET-OMat-S v1.0.0, corrected to them), in the DFT code, 9 runs (129 atoms): 18 to 36 s each on one H100.", "r²SCAN+rVV10 points that relax a cluster (first steps chosen on PET-MAD-S v1.6.0, corrected to them), in the DFT code, 2 runs (129 atoms): 17 s each on one H100.", "r²SCAN+rVV10 points that relax a cluster, in the DFT code, 2 runs (129 atoms): 11 s each on one H100.", "r²SCAN+rVV10 points that relax a cluster, with the search for lower states (first steps chosen on PET-MAD-S v1.6.0, corrected to them), in the DFT code (129 atoms): 35 s on one H100.", "r²SCAN+rVV10 points that relax a cluster, with the search for lower states, in the DFT code (129 atoms): 23 s on one H100.", "PBEsol points that relax a cluster, with the search for lower states (first steps chosen on PET-MAD-S v1.6.0, corrected to them), in the DFT code (129 atoms): 36 s on one H100.", "rev-vdW-DF2 points that relax a cluster, with the search for lower states (first steps chosen on PET-MAD-S v1.6.0, corrected to them), in the DFT code (129 atoms): 27 s on one H100.", "HSE06+D3(BJ) single point of a cluster on its slab, with the search for lower states, in the DFT code, 2 runs (129 atoms): 43 to 51 s each on one H100.", "r²SCAN+rVV10 single points of a cluster lifted off its slab, with the search for lower states, in the DFT code, 2 runs (6 atoms): 16 to 22 s each on one H100.", "PBEsol points that relax a cluster, with the search for lower states, in the DFT code (129 atoms): 17 s on one H100.", "rev-vdW-DF2 points that relax a cluster, with the search for lower states, in the DFT code (129 atoms): 22 s on one H100."]}